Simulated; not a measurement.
{"subject": "Diffusion of W in place of Al, with one Al vacancy, along the Σ5 (310)[001] symmetric tilt boundary of Al3Sc (L12)", "series": ["Vacancies, alone or with a guest, diffusing along the Σ5 (310)[001] symmetric tilt boundary of Al3Sc (L12), in which the moving element changes", "Diffusion of W in place of Al, with one Al vacancy, along grain boundaries of Al3Sc (L12), in which the boundary changes"], "method": "Plane-wave PAW r²SCAN, at a cutoff of 330 eV, with no spin–orbit coupling, zero-point energy, tunnelling or entropy. The periodic cell has 176 sites and one defect, 8.2 Å from its images. Its size is fixed, as are the atoms at its second boundary, 14.6 Å away. The perfect crystal's cell has 108 sites, and meshes that are about as dense. A learned potential proposed the defect's forms and the hops between them, some of several atoms at once, within about 4.5 Å of the boundary. An optimiser of ours then relaxed on r²SCAN's forces the forms that might be lowest, and the forms and saddles of the lowest routes, aiming at 0.03 eV/Å, on 4 k-points and with a Gaussian smearing of 0.25 eV. Those runs had no spin. It passed by those of the host's hops that the potential, corrected by the case's DFT results, put about 0.3 eV or more under their route's top. Hops in which atoms pass from site to site in a ring round the cell, or that take an antisite about half its width from the rest of the defect, were left out. Each relaxed hop was traced from end to end, in steps that move no atom by more than about 1 Å, so a short one may have no points but its ends and its top. No frequencies were calculated. Each energy is a single point on 19 k-points, with a search for lower electronic states, extrapolated from a smearing of 0.15 eV. There the program solves a few k-points and interpolates to the rest, and the search's trials take a coarser mesh. The other methods are such single points on r²SCAN's deciding structures, on 19 k-points, scaled to their own volume of Al3Sc: PBEsol (330 eV, lengths × 0.9961) and RPBE (330 eV, lengths × 1.0128). Lengths, charges and moments are r²SCAN's. A route is a chain of hops that carries W on without end, at least partly along the named direction, and its migration barrier is its highest point over that defect's lowest form. A guest and its vacancy or extra atom travel together, within about half the cell's width, so routes on which they part are left out. Of the host's atoms only Al was sent from site to site, so forms and routes with antisites weren't sought, though any that turned up count. They could raise or lower the barrier. Each migration barrier counts from the lowest state in its own cell, so where the boundary binds the mover it can have a higher one than the crystal and still carry more.", "known_errors": "In random cases without a gap, a second search, twice as hard and on another potential, changed the easiest direction's value by 0.03 eV on average (2% of the mean value), and by over 0.1 eV in 4 of 32, and the other direction's by 0.02 eV on average (1% of the mean value), and by over 0.1 eV in 3 of 32. In tests, mostly of metals' grain boundaries, a new search in a cell of about twice the area changed the easiest direction's value by 0.15 eV on average (8% of the mean value), and by over 0.1 eV in 7 of 12, and the other direction's by 0.13 eV on average (6% of the mean value), and by over 0.1 eV in 3 of 11. One ordered boundary or interface at 0 K isn't a real one, which is more disordered and has many routes. ", "lab_check": "Too few measurements could be compared to pass or fail our migration barriers in conducting compounds. The mean error of r²SCAN was 1.56 eV for 3 loosely measured activation energies of guests in films of TiN (205% of their size, with all of ours too high). Such measurements disagree widely, and a film may have open gaps between its grains.", "clean_boundary": {"method": "r²SCAN", "crystal": "L12", "sigma": 5, "disorientation_deg": 36.87, "energy_J_m2": 0.948, "excess_volume_A": 0.36, "work_of_separation_J_m2": 2.34, "roomiest_hole_radius_A": 2.33, "roomiest_hole_radius_in_the_bulk_A": 2.04, "repeat_in_coincidence_cells": 1, "found_by": "A search of 14,203 trials on interatomic potentials, ranked by the learned PET-MAD, varied the grains' slide, the boundary's number of atoms and its repeat, at the crystal's composition. r²SCAN relaxed the lowest candidates, and this is the lowest of those that ended soundly, or the simplest that ties with it."}, "in_the_perfect_crystal": [{"defect": "W in place of Al, with one Al vacancy", "searched": {"PET-MAD": {"starts": 30, "forms": 9, "paths": 16}, "r²SCAN": {"forms": 2, "paths": 1}}, "forms": [{"form": "A", "W": {"neighbours_A": {"Al": [2.78, 2.78, 2.79, 2.79, 2.79, 2.79, 2.81, 2.81], "Sc": [2.89, 2.89, 2.94, 2.94]}, "next_atom_beyond_those_A": 4.08, "Voronoi_volume_A3": 16.1, "from_the_nearest_Al_site_A": 0.03, "Bader_charge_e": -2.01}, "emptiest_Al_site_before_it_was_emptied": {"neighbours_A": {"Sc": [2.89, 2.89, 2.89, 2.89], "Al": [2.89, 2.89, 2.89, 2.89, 2.89, 2.89, 2.89, 2.89]}, "next_atom_beyond_those_A": 4.09, "Voronoi_volume_A3": 17.1}, "nearest_atom_to_that_site_now_A": 2.86, "W_to_that_A": 4.06, "over_the_lowest_form_eV": {"r²SCAN": 0.0}}, {"form": "B", "W": {"neighbours_A": {"Al": [2.76, 2.76, 2.78, 2.8, 2.8, 2.8, 2.8], "Sc": [2.9, 2.9, 2.91, 2.91]}, "next_atom_beyond_those_A": 4.07, "Voronoi_volume_A3": 17.2, "from_the_nearest_Al_site_A": 0.02, "Bader_charge_e": -1.93}, "emptiest_Al_site_before_it_was_emptied": {"neighbours_A": {"Sc": [2.89, 2.89, 2.89, 2.89], "Al": [2.89, 2.89, 2.89, 2.89, 2.89, 2.89, 2.89, 2.89]}, "next_atom_beyond_those_A": 4.09, "Voronoi_volume_A3": 17.1}, "nearest_atom_to_that_site_now_A": 2.78, "W_to_that_A": 2.9, "over_the_lowest_form_eV": {"r²SCAN": 0.73}}], "main_hops": [{"hop": 1, "between_forms": ["B", "B"], "atoms_that_move_A": [["W", 2.91]], "W_at_the_top": {"neighbours_A": {"Al": [2.53, 2.53, 2.81, 2.81], "Sc": [2.79, 2.79]}, "next_atom_beyond_those_A": 3.34, "Voronoi_volume_A3": 20.9, "Bader_charge_e": -2.0}, "top_over_its_two_ends_eV": {"r²SCAN": [1.6, 1.6]}, "top_over_the_lowest_form_eV": {"r²SCAN": 2.34}}], "lowest_route_in_any_direction": {"hops_in_a_repeat": 6, "repeat_A": 4.09, "highest_hop": 1, "migration_barrier_eV": {"r²SCAN": 2.34, "PBEsol": 2.22, "RPBE": 2.18}}}], "at_the_boundary": [{"defect": "W in place of Al, with one Al vacancy", "searched": {"PET-MAD": {"starts": 292, "forms": 295, "paths": 469}, "r²SCAN": {"forms": 35, "paths": 22, "further_tops_looked_at": 5}}, "forms": [{"form": "A", "W": {"height_A": 1.06, "neighbours_A": {"Al": [2.57, 2.63, 2.63, 2.64, 2.69, 2.7, 2.71, 2.72], "Sc": [3.03, 3.04]}, "next_atom_beyond_those_A": 3.71, "Voronoi_volume_A3": 15.6, "from_the_nearest_Al_site_A": 0.2}, "emptiest_Al_site_before_it_was_emptied": {"height_A": 0.86, "neighbours_A": {"Al": [2.65, 2.7, 2.72, 2.72, 2.72, 2.76, 2.82, 2.82], "Sc": [3.01, 3.01]}, "next_atom_beyond_those_A": 3.91, "Voronoi_volume_A3": 16.8}, "nearest_atom_to_that_site_now_A": 2.59, "W_to_that_A": 4.09, "over_the_lowest_form_eV": {"r²SCAN": 0.0}}, {"form": "B", "W": {"height_A": 1.15, "neighbours_A": {"Al": [2.64, 2.65, 2.68, 2.77, 2.81, 2.84, 2.88, 3.21], "Sc": [2.86, 2.98, 3.14]}, "next_atom_beyond_those_A": 3.96, "Voronoi_volume_A3": 17.6, "from_the_nearest_Al_site_A": 0.13}, "emptiest_Al_site_before_it_was_emptied": {"height_A": 0.86, "neighbours_A": {"Al": [2.65, 2.7, 2.72, 2.72, 2.72, 2.76, 2.82, 2.82], "Sc": [3.01, 3.01]}, "next_atom_beyond_those_A": 3.91, "Voronoi_volume_A3": 16.8}, "nearest_atom_to_that_site_now_A": 2.49, "W_to_that_A": 2.88, "over_the_lowest_form_eV": {"r²SCAN": 1.58}}, {"form": "C", "W": {"height_A": 0.6, "neighbours_A": {"Al": [2.56, 2.65, 2.74, 2.74, 2.74, 2.75], "Sc": [2.88, 2.93, 3.17, 3.19]}, "next_atom_beyond_those_A": 3.71, "Voronoi_volume_A3": 17.6, "from_the_nearest_Al_site_A": 0.13}, "emptiest_Al_site_before_it_was_emptied": {"height_A": 3.56, "neighbours_A": {"Al": [2.71, 2.71, 2.87, 2.87, 2.88, 2.88, 2.95, 2.95], "Sc": [2.88, 2.92, 2.92, 3.04]}, "next_atom_beyond_those_A": 4.09, "Voronoi_volume_A3": 16.9}, "nearest_atom_to_that_site_now_A": 2.46, "W_to_that_A": 4.72, "over_the_lowest_form_eV": {"r²SCAN": 3.16}}, {"form": "D", "W": {"height_A": 1.46, "neighbours_A": {"Al": [2.71, 2.82, 2.82, 2.83, 2.85, 2.86], "Sc": [2.88, 2.92, 2.93, 2.94]}, "next_atom_beyond_those_A": 3.9, "Voronoi_volume_A3": 19.2, "from_the_nearest_Al_site_A": 0.43}, "emptiest_Al_site_before_it_was_emptied": {"height_A": 0.65, "neighbours_A": {"Al": [2.54, 2.76, 2.78, 2.78, 2.92, 2.92], "Sc": [2.89, 2.89, 3.2, 3.2]}, "next_atom_beyond_those_A": 3.94, "Voronoi_volume_A3": 18.7}, "nearest_atom_to_that_site_now_A": 1.8, "W_to_that_A": 2.12, "host_atoms_well_off_their_sites": 1, "over_the_lowest_form_eV": {"r²SCAN": 3.22}}, {"form": "E", "W": {"height_A": 0.49, "neighbours_A": {"Al": [2.69, 2.76, 2.76, 2.78, 2.78], "Sc": [2.92, 2.93, 3.06, 3.06]}, "next_atom_beyond_those_A": 3.7, "Voronoi_volume_A3": 20.5, "from_the_nearest_Al_site_A": 0.16}, "emptiest_Al_site_before_it_was_emptied": {"height_A": 1.88, "neighbours_A": {"Al": [2.54, 2.71, 2.71, 2.72, 2.73, 3.15], "Sc": [2.87, 2.87, 2.95, 2.95]}, "next_atom_beyond_those_A": 3.81, "Voronoi_volume_A3": 17.0}, "nearest_atom_to_that_site_now_A": 2.39, "W_to_that_A": 2.39, "over_the_lowest_form_eV": {"r²SCAN": 3.35}}], "main_hops": [{"hop": 1, "between_forms": ["A", "B"], "atoms_that_move_A": [["W", 2.85], ["Al", 2.67]], "W_at_the_top": {"height_A": 0.76, "neighbours_A": {"Al": [2.54, 2.62, 2.65, 2.7, 2.87, 3.1, 3.2], "Sc": [2.94]}, "next_atom_beyond_those_A": 3.36, "Voronoi_volume_A3": 20.0}, "top_over_its_two_ends_eV": {"r²SCAN": [3.05, 1.47]}, "top_over_the_lowest_form_eV": {"r²SCAN": 3.05}}, {"hop": 2, "between_forms": ["D", "E"], "atoms_that_move_A": [["W", 1.96], ["Al", 1.39]], "W_at_the_top": {"height_A": 0.53, "neighbours_A": {"Al": [2.72, 3.0, 3.02, 3.36, 3.43, 3.44], "Sc": [2.87, 2.88, 3.14, 3.15, 3.49]}, "next_atom_beyond_those_A": 3.55, "Voronoi_volume_A3": 21.9}, "top_over_its_two_ends_eV": {"r²SCAN": [0.75, 0.62]}, "top_over_the_lowest_form_eV": {"r²SCAN": 3.97}}, {"hop": 3, "between_forms": ["C", "E"], "atoms_that_move_A": [["Al", 2.53]], "Al_at_the_top": {"height_A": 2.8, "neighbours_A": {"Al": [2.56, 2.6, 2.95, 2.99, 3.15], "Sc": [2.73, 2.81]}, "next_atom_beyond_those_A": 3.36, "Voronoi_volume_A3": 20.6}, "top_over_its_two_ends_eV": {"r²SCAN": [0.9, 0.71]}, "top_over_the_lowest_form_eV": {"r²SCAN": 4.07}}], "lowest_route_along_[001]": {"hops_in_a_repeat": 6, "repeat_A": {"[001]": 4.09, "[1-30]": 0.0}, "highest_hop": 1, "migration_barrier_eV": {"r²SCAN": 3.05, "PBEsol": 2.86, "RPBE": 2.75}}, "lowest_route_along_[1-30]": {"hops_in_a_repeat": 39, "repeat_A": {"[001]": 0.0, "[1-30]": 12.92}, "highest_hop": 3, "migration_barrier_eV": {"r²SCAN": 4.07, "PBEsol": 3.79, "RPBE": 3.61}}}], "result": {"in the perfect crystal": {"migration_barrier_eV": {"r²SCAN": 2.34, "PBEsol": 2.22, "RPBE": 2.18}}, "along [001]": {"migration_barrier_eV": {"r²SCAN": 3.05, "PBEsol": 2.86, "RPBE": 2.75}}, "along [1-30]": {"migration_barrier_eV": {"r²SCAN": 4.07, "PBEsol": 3.79, "RPBE": 3.61}}, "segregation_energy_eV_negative_if_bound": {"r²SCAN": -2.57, "PBEsol": -2.46, "RPBE": -2.24}, "easiest_top_over_the_lowest_state_in_the_perfect_crystal_eV": {"r²SCAN": 0.48, "PBEsol": 0.4, "RPBE": 0.51}, "easiest_direction_less_the_perfect_crystal_eV": {"r²SCAN": 0.72, "PBEsol": 0.63, "RPBE": 0.57}, "agreement": "The methods agree on the sign. In r²SCAN, PBEsol and RPBE the migration barrier is higher along the boundary. They span 0.15 eV, or 21% of the largest.", "with_the_segregation_energy_counted": {"about": "That difference plus the segregation energy is the change in the activation energy of the flux that this defect carries, while it's dilute and in equilibrium with the perfect crystal. A strongly bound one soon fills its sites, and then gains less. Another defect may carry more.", "easiest_direction_less_the_perfect_crystal_eV": {"r²SCAN": -1.86, "PBEsol": -1.83, "RPBE": -1.66}, "agreement": "The methods agree on the sign. In r²SCAN, PBEsol and RPBE that flux has a lower activation energy along the boundary. They span 0.20 eV, or 11% of the largest."}, "log10_rates": {"about": "The common logarithm of (kT/h) exp(−E/kT), per second, with that migration barrier as E. The prefactor is assumed, and entropies and correlation are left out, so it may be off by a few powers of ten. It's for a defect that is already there.", "at_100_C": {"easiest direction": {"r²SCAN": -28.3, "PBEsol": -25.7, "RPBE": -24.3, "spread": 4.0}, "perfect crystal": {"r²SCAN": -18.7, "PBEsol": -17.1, "RPBE": -16.6, "spread": 2.1}}, "at_400_C": {"easiest direction": {"r²SCAN": -9.7, "PBEsol": -8.3, "RPBE": -7.4, "spread": 2.3}, "perfect crystal": {"r²SCAN": -4.4, "PBEsol": -3.5, "RPBE": -3.2, "spread": 1.2}}}}, "structures": {"of": "W in place of Al, with one Al vacancy, at the boundary, relaxed in r²SCAN", "cell_A": [[8.1732, 0.0, 0.0], [4.0866, 12.923, 0.0], [0.0, 0.0, 29.1493]], "boundary_at_z_A": 14.57, "symbols": "Sc Sc Sc Sc Sc Sc Al Al Al Al Al Al Al Al Al Al Al Al Al Al Al Al Al Al Sc Sc Sc Sc Sc Sc Sc Sc Sc Sc Sc Sc Sc Sc Sc Sc Sc Sc Sc Sc Sc Sc Sc Sc Sc Sc Sc Sc Sc Sc Sc Sc Sc Sc Sc Sc Sc Sc Al Al Al Al Al Al Al Al Al Al Al Al Al Al Al Al Al Al Al Al Al Al Al Al Al Al Al Al Al Al Al Al Al Al Al Al Al Al Al Al Al Al Al Al Al Al Al Al Al Al Al Al Al Al Al Al Al Al Al Al Al Al Al Al Al Al Al Al Al Al Al Al Al Al Al Al Al Al Al Al Al Al Al Al Al Al Al Al Al Al Al Al Al Al Al Al Al Al Al Al Al Al Al Al Al Al Al Al Al Al Al Al W", "lowest_form_A": [[3.06, 11.27, 1.95], [1.02, 10.69, 28.38], [1.02, 3.98, 28.72], [7.15, 11.27, 1.95], [5.11, 10.69, 28.38], [5.11, 3.98, 28.72], [3.06, 8.68, 0.65], [3.06, 2.18, 0.86], [1.02, 6.67, 1.2], [1.02, 0.28, 1.24], [3.06, 4.71, 1.86], [3.06, 8.88, 27.26], [3.06, 2.26, 27.37], [3.06, 12.73, 28.6], [3.06, 6.12, 28.77], [7.15, 8.68, 0.65], [7.15, 2.18, 0.86], [5.11, 6.67, 1.2], [5.11, 0.28, 1.24], [7.15, 4.71, 1.86], [7.15, 8.88, 27.26], [7.15, 2.26, 27.37], [7.15, 12.73, 28.6], [7.15, 6.12, 28.77], [3.06, 7.35, 3.22], [3.07, 3.52, 4.54], [3.07, 12.54, 5.8], [3.06, 8.65, 7.12], [3.06, 4.78, 8.43], [3.07, 0.88, 9.68], [3.06, 9.94, 10.92], [3.08, 6.02, 12.39], [3.06, 2.2, 13.81], [3.03, 9.01, 14.19], [1.02, 1.62, 16.49], [1.02, 5.6, 17.76], [1.02, 9.43, 19.09], [1.02, 0.4, 20.38], [1.02, 4.28, 21.66], [1.02, 8.14, 22.99], [1.02, 12.04, 24.25], [1.02, 2.97, 25.48], [1.02, 6.9, 26.94], [7.15, 7.35, 3.22], [7.15, 3.52, 4.54], [7.15, 12.54, 5.8], [7.15, 8.65, 7.12], [7.15, 4.78, 8.43], [7.14, 0.88, 9.68], [7.16, 9.94, 10.92], [7.14, 6.02, 12.39], [7.16, 2.2, 13.81], [7.19, 9.01, 14.2], [5.11, 1.63, 16.5], [5.11, 5.56, 17.78], [5.11, 9.43, 19.08], [5.11, 0.39, 20.36], [5.11, 4.28, 21.66], [5.11, 8.14, 22.99], [5.11, 12.04, 24.24], [5.11, 2.97, 25.48], [5.11, 6.9, 26.94], [1.02, 9.31, 2.44], [1.02, 2.92, 2.51], [3.07, 0.92, 3.26], [1.02, 11.91, 3.86], [1.02, 5.43, 3.86], [3.06, 9.94, 4.49], [1.02, 8.01, 5.15], [1.02, 1.56, 5.16], [3.06, 6.08, 5.82], [1.02, 10.59, 6.44], [1.02, 4.14, 6.48], [3.06, 2.2, 7.12], [1.02, 0.26, 7.75], [1.02, 6.71, 7.76], [3.06, 11.24, 8.39], [1.02, 9.28, 9.06], [1.02, 2.83, 9.08], [3.06, 7.35, 9.76], [1.02, 11.88, 10.36], [1.02, 5.46, 10.38], [3.06, 3.42, 11.03], [1.02, 1.48, 11.68], [1.02, 8.06, 11.78], [3.08, 12.45, 12.34], [1.02, 4.02, 12.7], [1.02, 10.64, 12.92], [1.02, 0.1, 14.08], [1.02, 6.75, 14.23], [1.02, 4.21, 15.24], [3.08, 6.25, 15.78], [1.02, 8.26, 16.44], [3.06, 3.6, 17.0], [3.1, 10.07, 17.08], [1.02, 12.02, 17.88], [3.05, 1.02, 18.42], [3.07, 7.53, 18.38], [1.02, 2.98, 19.03], [3.06, 4.93, 19.7], [3.08, 11.38, 19.73], [1.02, 6.86, 20.37], [3.06, 2.34, 20.99], [3.06, 8.79, 21.03], [1.02, 10.72, 21.68], [3.06, 12.66, 22.3], [3.06, 6.21, 22.31], [1.02, 1.69, 22.94], [3.06, 3.64, 23.61], [3.06, 10.08, 23.64], [1.02, 5.57, 24.31], [3.07, 1.03, 24.88], [3.07, 7.46, 24.93], [1.02, 9.49, 25.59], [3.06, 11.4, 26.22], [3.06, 4.86, 26.34], [1.02, 0.45, 26.89], [5.11, 9.31, 2.44], [5.11, 2.92, 2.51], [7.15, 0.92, 3.26], [5.11, 11.9, 3.86], [5.11, 5.43, 3.86], [7.15, 9.95, 4.49], [5.11, 8.01, 5.15], [5.11, 1.56, 5.17], [7.15, 6.08, 5.82], [5.11, 10.59, 6.44], [5.11, 4.14, 6.48], [7.15, 2.2, 7.12], [5.11, 0.26, 7.74], [5.11, 6.71, 7.76], [7.15, 11.24, 8.39], [5.11, 9.28, 9.05], [5.11, 2.84, 9.08], [7.15, 7.35, 9.76], [5.11, 11.88, 10.34], [5.11, 5.45, 10.38], [7.15, 3.42, 11.03], [5.11, 1.46, 11.69], [5.11, 8.07, 11.78], [7.13, 12.45, 12.34], [5.11, 4.0, 12.69], [5.11, 10.65, 12.85], [5.11, 0.1, 14.11], [5.11, 6.87, 14.21], [5.11, 4.26, 15.21], [3.07, 12.52, 15.78], [7.13, 6.25, 15.78], [7.15, 12.52, 15.78], [5.11, 8.29, 16.42], [7.15, 3.6, 17.0], [7.11, 10.07, 17.08], [5.11, 11.97, 17.74], [7.17, 1.02, 18.42], [7.14, 7.53, 18.38], [5.11, 2.98, 19.05], [7.16, 4.93, 19.7], [7.13, 11.37, 19.73], [5.11, 6.86, 20.37], [7.15, 2.34, 20.99], [7.15, 8.79, 21.03], [5.11, 10.73, 21.67], [7.15, 12.66, 22.3], [7.15, 6.21, 22.31], [5.11, 1.69, 22.93], [7.15, 3.64, 23.61], [7.15, 10.08, 23.64], [5.11, 5.57, 24.31], [7.15, 1.03, 24.87], [7.15, 7.46, 24.93], [5.11, 9.49, 25.58], [7.15, 11.4, 26.22], [7.15, 4.86, 26.34], [5.11, 0.45, 26.89], [1.02, 10.77, 15.63]], "top_of_the_easiest_route_A": [[3.06, 11.27, 1.95], [1.02, 10.69, 28.38], [1.02, 3.98, 28.72], [7.15, 11.27, 1.95], [5.11, 10.69, 28.38], [5.11, 3.98, 28.72], [3.06, 8.68, 0.65], [3.06, 2.18, 0.86], [1.02, 6.67, 1.2], [1.02, 0.28, 1.24], [3.06, 4.71, 1.86], [3.06, 8.88, 27.26], [3.06, 2.26, 27.37], [3.06, 12.73, 28.6], [3.06, 6.12, 28.77], [7.15, 8.68, 0.65], [7.15, 2.18, 0.86], [5.11, 6.67, 1.2], [5.11, 0.28, 1.24], [7.15, 4.71, 1.86], [7.15, 8.88, 27.26], [7.15, 2.26, 27.37], [7.15, 12.73, 28.6], [7.15, 6.12, 28.77], [3.06, 7.37, 3.22], [3.06, 3.53, 4.54], [3.06, 12.56, 5.8], [3.06, 8.68, 7.12], [3.06, 4.82, 8.42], [3.04, 0.93, 9.65], [3.04, 9.99, 10.92], [3.05, 6.08, 12.38], [3.02, 2.33, 13.78], [3.05, 9.0, 14.14], [1.03, 1.56, 16.5], [1.02, 5.57, 17.77], [1.03, 9.38, 19.15], [1.04, 0.36, 20.36], [1.03, 4.24, 21.66], [1.02, 8.12, 23.0], [1.02, 12.02, 24.25], [1.02, 2.95, 25.48], [1.02, 6.89, 26.94], [7.15, 7.37, 3.22], [7.15, 3.53, 4.54], [7.15, 12.56, 5.79], [7.15, 8.68, 7.11], [7.14, 4.82, 8.42], [7.14, 0.91, 9.71], [7.17, 9.99, 10.94], [7.14, 6.08, 12.38], [7.14, 2.3, 13.75], [7.09, 9.05, 14.22], [5.13, 1.56, 16.48], [5.12, 5.55, 17.78], [5.11, 9.37, 19.16], [5.12, 0.35, 20.35], [5.11, 4.24, 21.66], [5.12, 8.11, 23.0], [5.11, 12.02, 24.25], [5.11, 2.95, 25.48], [5.11, 6.89, 26.94], [1.02, 9.32, 2.43], [1.02, 2.93, 2.51], [3.06, 0.93, 3.26], [1.02, 11.92, 3.85], [1.02, 5.44, 3.85], [3.06, 9.96, 4.49], [1.02, 8.03, 5.15], [1.02, 1.58, 5.15], [3.06, 6.1, 5.82], [1.02, 10.62, 6.44], [1.01, 4.17, 6.47], [3.05, 2.23, 7.11], [1.01, 0.29, 7.74], [1.02, 6.75, 7.75], [3.05, 11.27, 8.39], [1.01, 9.32, 9.05], [1.0, 2.88, 9.06], [3.06, 7.39, 9.75], [1.01, 11.94, 10.37], [1.01, 5.51, 10.36], [3.05, 3.49, 11.01], [1.0, 1.55, 11.65], [1.01, 8.11, 11.79], [3.04, 12.43, 12.46], [1.0, 4.09, 12.68], [0.97, 10.71, 12.96], [1.03, 0.23, 14.01], [1.0, 6.86, 14.24], [1.01, 4.23, 15.23], [3.06, 6.26, 15.78], [1.03, 8.43, 16.37], [3.07, 3.56, 16.98], [3.1, 10.01, 17.21], [1.08, 11.94, 17.77], [3.09, 0.96, 18.39], [3.07, 7.49, 18.38], [1.04, 2.94, 19.03], [3.07, 4.88, 19.69], [3.08, 11.32, 19.78], [1.02, 6.82, 20.38], [3.08, 2.3, 20.98], [3.07, 8.74, 21.07], [1.03, 10.7, 21.7], [3.07, 12.64, 22.31], [3.07, 6.18, 22.31], [1.03, 1.66, 22.93], [3.07, 3.61, 23.61], [3.07, 10.06, 23.65], [1.03, 5.55, 24.31], [3.07, 1.02, 24.88], [3.07, 7.44, 24.94], [1.02, 9.48, 25.59], [3.07, 11.4, 26.22], [3.07, 4.85, 26.34], [1.02, 0.44, 26.89], [5.11, 9.32, 2.43], [5.11, 2.92, 2.5], [7.15, 0.93, 3.26], [5.11, 11.92, 3.85], [5.1, 5.44, 3.85], [7.15, 9.96, 4.49], [5.11, 8.03, 5.15], [5.11, 1.58, 5.16], [7.15, 6.1, 5.82], [5.1, 10.62, 6.45], [5.1, 4.17, 6.47], [7.15, 2.22, 7.12], [5.11, 0.29, 7.74], [5.1, 6.75, 7.75], [7.14, 11.27, 8.38], [5.11, 9.32, 9.06], [5.1, 2.88, 9.05], [7.15, 7.4, 9.75], [5.1, 11.92, 10.31], [5.1, 5.51, 10.36], [7.13, 3.49, 11.01], [5.08, 1.6, 11.61], [5.1, 8.11, 11.78], [7.11, 12.56, 12.26], [5.09, 4.11, 12.68], [5.14, 10.7, 12.78], [4.99, 0.36, 13.93], [5.1, 6.82, 14.22], [5.13, 4.22, 15.23], [4.83, 10.93, 15.42], [7.14, 6.26, 15.79], [7.26, 12.42, 15.74], [5.12, 8.26, 16.45], [7.16, 3.54, 16.99], [7.12, 10.01, 17.08], [5.14, 11.95, 17.88], [7.16, 0.98, 18.43], [7.16, 7.5, 18.39], [5.12, 2.94, 19.03], [7.16, 4.88, 19.7], [7.17, 11.33, 19.7], [5.12, 6.81, 20.38], [7.16, 2.3, 20.98], [7.16, 8.75, 21.05], [5.12, 10.7, 21.7], [7.16, 12.64, 22.3], [7.16, 6.18, 22.31], [5.12, 1.66, 22.93], [7.16, 3.61, 23.61], [7.16, 10.06, 23.65], [5.11, 5.55, 24.31], [7.16, 1.01, 24.88], [7.16, 7.44, 24.94], [5.11, 9.48, 25.59], [7.15, 11.4, 26.23], [7.15, 4.85, 26.34], [5.11, 0.44, 26.9], [2.01, 11.47, 15.34]]}, "run_times": ["search for forms and paths on the learned potential PET-MAD, 2 runs (175 atoms): 46 to 6,015 s each on 16 vCPUs (AMD EPYC).", "force constants on the learned potential PET-MAD, from which DFT's optimiser starts, 14 runs (175 atoms): 52 to 554 s each on 8 vCPUs (AMD EPYC, AMD EPYC 9755, Intel Xeon).", "r²SCAN relaxations of forms, paths and saddles in the DFT code, 18 runs (175 atoms): 8 to 126 s each on one H100.", "search for forms and paths on the learned potential PET-MAD, 19 runs (107 to 175 atoms): 3 to 1,016 s each on 8 vCPUs (AMD EPYC, AMD EPYC 9755, Intel Xeon).", "r²SCAN single point, with a search for lower electronic states, in the DFT code, 8 runs (175 atoms): 36 to 55 s each on one H100.", "PBEsol stresses of the perfect crystal, for its lattice, in the DFT code (4 atoms): 5 s on 16 vCPUs (AMD EPYC).", "PBEsol single point, with a search for lower electronic states, in the DFT code, 4 runs (175 to 176 atoms): 20 to 26 s each on one H100.", "RPBE stresses of the perfect crystal, for its lattice, in the DFT code (4 atoms): 5 s on 16 vCPUs (AMD EPYC).", "RPBE single point, with a search for lower electronic states, in the DFT code, 4 runs (175 to 176 atoms): 21 to 43 s each on one H100.", "r²SCAN single point, with a search for lower electronic states, in the DFT code (176 atoms): 34 s on one H200.", "r²SCAN relaxations of forms, paths and saddles in the DFT code, 3 runs (107 atoms): 182 to 324 s each on 8 vCPUs (AMD EPYC 9755).", "r²SCAN single point, with a search for lower electronic states, in the DFT code, 4 runs (107 to 108 atoms): 149 to 316 s each on 8 vCPUs (AMD EPYC, AMD EPYC 9755).", "PBEsol single point, with a search for lower electronic states, in the DFT code, 3 runs (107 to 108 atoms): 80 to 181 s each on 8 vCPUs (AMD EPYC, Intel Xeon 6975P-C).", "RPBE single point, with a search for lower electronic states, in the DFT code, 3 runs (107 to 108 atoms): 135 to 156 s each on 8 vCPUs (AMD EPYC, AMD EPYC 9755)."]}